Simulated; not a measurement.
{"series": "Ordered monolayers: R = phenyl; Si(110), with one H on each top Si atom; 3.19 molecules per nm²", "what_changes": "the head", "about": "These values are gathered from the members' own records, and the series may have further members that aren't given here. A pair of members is compared in the methods that have both. The methods disagree on it if two put it in opposite orders, each by more than any stated margin, and it's otherwise too close to tell if one is within that margin. Signs are counted likewise. A percentage is null where the mean size is within the margin. Agreement between methods doesn't show that they're right.", "quantities": [{"quantity": "the energy of the equation, per molecule, in eV", "methods_and_checks": ["Plane-wave PAW DFT in VASP 6.6.1, at 0 K with no vibrations. rev-vdW-DF2 relaxed the structures, and r²SCAN+rVV10, optB88-vdW and BEEF-vdW are single points on those. These calculations missed our marks against measured monolayers, as their changes of work function are off by 69 to 87%, mostly too negative, and their energies are unchecked. A second, harder search of 55 random layers found a packing over 0.1 eV lower for 3 of them, by up to 0.3 eV (16%). It moved their changes of work function, which depend strongly on the packing, by about 0.14 eV (12%) on average, and by up to 1.6 eV."], "members": [{"member": "Si–H* + R–CH=CH₂ → Si–CH₂CH₂R*", "rev-vdW-DF2": -1.56, "r²SCAN+rVV10": -1.64, "optB88-vdW": -1.68, "BEEF-vdW": -1.31}, {"member": "Si–H* + R–C≡CH → Si–CH=CHR*", "rev-vdW-DF2": -2.38, "r²SCAN+rVV10": -2.5, "optB88-vdW": -2.49, "BEEF-vdW": -2.1}], "agreement": {"margin": 0.1, "all methods": {"on_each_member's_sign": {"agree": 2, "disagree": 0}, "on_each_pair's_order": {"agree": 1, "disagree": 0}}, "r²SCAN+rVV10 against rev-vdW-DF2": {"on_each_member's_sign": {"agree": 2, "disagree": 0}, "on_each_pair's_order": {"agree": 1, "disagree": 0}, "mean_difference": -0.1, "mean_absolute_difference_as_percent_of_the_mean_size": 5.1, "mean_absolute_difference_in_changes_between_members_as_percent_of_their_mean_size": 4.9}, "optB88-vdW against rev-vdW-DF2": {"on_each_member's_sign": {"agree": 2, "disagree": 0}, "on_each_pair's_order": {"agree": 1, "disagree": 0}, "mean_difference": -0.115, "mean_absolute_difference_as_percent_of_the_mean_size": 5.8, "mean_absolute_difference_in_changes_between_members_as_percent_of_their_mean_size": 1.2}, "BEEF-vdW against rev-vdW-DF2": {"on_each_member's_sign": {"agree": 2, "disagree": 0}, "on_each_pair's_order": {"agree": 1, "disagree": 0}, "mean_difference": 0.265, "mean_absolute_difference_as_percent_of_the_mean_size": 13.5, "mean_absolute_difference_in_changes_between_members_as_percent_of_their_mean_size": 3.7}}}, {"quantity": "the change of work function, in eV", "methods_and_checks": ["Plane-wave PAW DFT in VASP 6.6.1, at 0 K with no vibrations. rev-vdW-DF2 relaxed the structures, and r²SCAN+rVV10, optB88-vdW and BEEF-vdW are single points on those. These calculations missed our marks against measured monolayers, as their changes of work function are off by 69 to 87%, mostly too negative, and their energies are unchecked. A second, harder search of 55 random layers found a packing over 0.1 eV lower for 3 of them, by up to 0.3 eV (16%). It moved their changes of work function, which depend strongly on the packing, by about 0.14 eV (12%) on average, and by up to 1.6 eV."], "members": [{"member": "Si–H* + R–CH=CH₂ → Si–CH₂CH₂R*", "rev-vdW-DF2": -0.27, "r²SCAN+rVV10": -0.27, "optB88-vdW": -0.27, "BEEF-vdW": -0.26}, {"member": "Si–H* + R–C≡CH → Si–CH=CHR*", "rev-vdW-DF2": -0.66, "r²SCAN+rVV10": -0.68, "optB88-vdW": -0.67, "BEEF-vdW": -0.65}], "agreement": {"margin": 0.3, "all methods": {"on_each_member's_sign": {"agree": 1, "disagree": 0, "too_close_to_tell": 1}, "on_each_pair's_order": {"agree": 1, "disagree": 0}}, "r²SCAN+rVV10 against rev-vdW-DF2": {"on_each_member's_sign": {"agree": 1, "disagree": 0, "too_close_to_tell": 1}, "on_each_pair's_order": {"agree": 1, "disagree": 0}, "mean_difference": -0.01, "mean_absolute_difference_as_percent_of_the_mean_size": 2.2, "mean_absolute_difference_in_changes_between_members_as_percent_of_their_mean_size": 5.1}, "optB88-vdW against rev-vdW-DF2": {"on_each_member's_sign": {"agree": 1, "disagree": 0, "too_close_to_tell": 1}, "on_each_pair's_order": {"agree": 1, "disagree": 0}, "mean_difference": -0.005, "mean_absolute_difference_as_percent_of_the_mean_size": 1.1, "mean_absolute_difference_in_changes_between_members_as_percent_of_their_mean_size": 2.6}, "BEEF-vdW against rev-vdW-DF2": {"on_each_member's_sign": {"agree": 1, "disagree": 0, "too_close_to_tell": 1}, "on_each_pair's_order": {"agree": 1, "disagree": 0}, "mean_difference": 0.01, "mean_absolute_difference_as_percent_of_the_mean_size": 2.2, "mean_absolute_difference_in_changes_between_members_as_percent_of_their_mean_size": 0.0}}}]}